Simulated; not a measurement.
{"formula": "Sc4AgAl3", "space_group": "I4/mmm", "property": "orbital make-up of the electronic states", "method": {"name": "r²SCAN, with Löwdin's projections of the states", "program": "our DFT code", "known_error": "In our tests on 61 crystals, our DFT code and VASP agreed within 0.05 eV on a centre and 1 point on a share nine times in ten, but another choice of orbitals often changes a share by 10 to 60% of itself, and typically moves a centre by 0.1 eV, or by 0.3 for an early metal's d and 0.7 for a metal's p."}, "notes": ["Our DFT code projects the states on free atoms' orbitals, made orthogonal by Löwdin's method, and our own script averages over energy, so counts and shares are approximate.", "A shell's centre is the mean energy of the middle 80% of its filled states, over all its element's atoms, and its marks are the means around their 10% and 90% points. Its count includes its share of the bonds, so a formally empty shell has one too.", "Energies are from the Fermi level, and states are counted down to −12 eV, or −17 for Sc 3d and Al 3p. A shell may have gaps between its marks, so its centre is a mean and needn't be a level. Weight in a distant band can pull a mark far out, and the centre too.", "Densities of states are of both spins, and are converged to about 5%, except beside narrow peaks and in dips. Those at the Fermi level are averaged over about 0.1 eV, so beside a steep edge they take in its tail.", "The rest of the states lies in shells that aren't named, such as most elements' outer s, or in no orbital, as between the atoms. Most metals' empty p shells aren't projected on, so their neighbours' counts and shares take in part of that weight.", "The d shell of Sc is wide enough to take in part of the neighbours' states, so its weight in the filled states and at the Fermi level can be too high."], "structure": {"cell": {"a": 4.788, "c": 13.689}, "sites": [["Sc", "8g", 0, 0.5, 0.125], ["Ag", "2a", 0, 0, 0], ["Al", "2b", 0, 0, 0.5], ["Al", "4e", 0, 0, 0.2493]], "relaxed_in": "r²SCAN", "starting_structure": "a guess, made by putting other elements into another crystal's structure, and relaxing or resizing it with learned potentials"}, "values": {"filled_shells": {"Sc 3d": {"electrons_per_atom": 1.9, "centre_eV": -1.73, "lower_mark_eV": -4.8, "upper_mark_eV": -0.2}, "Ag 4d": {"electrons_per_atom": 9.7, "centre_eV": -5.25, "lower_mark_eV": -5.6, "upper_mark_eV": -4.5}, "Al 3p": {"electrons_per_atom": 2.6, "centre_eV": -2.41, "lower_mark_eV": -5.4, "upper_mark_eV": -0.7}}, "states_at_the_fermi_level_per_eV_per_atom": 0.6, "mean_states_per_eV_per_atom_in_ranges_from_the_fermi_level": {"−1.5 to 0 eV": 0.57, "−0.3 to 0 eV": 0.6, "0 to 0.3 eV": 0.62, "0 to 1.5 eV": 0.97}, "shares_at_the_fermi_level_percent": {"Sc 3d": 75, "Al 3p": 12, "Ag 4d": 3, "the rest": 10}, "states_at_the_fermi_level_per_eV_per_atom_of_its_element": {"Sc 3d": 0.9, "Ag 4d": 0.13, "Al 3p": 0.2}}, "ground_state": {"method": "r²SCAN", "program": "our DFT code", "energy_above_hull_meV_per_atom": 9, "magnetic_order": "none"}, "notes_on_the_results": {"notes": ["Within 1.5 eV of the Fermi level the density of states, per eV and atom and averaged over about 0.1 eV, is highest (1.48) at the upper end of that range. Within 1.5 eV of the Fermi level it is lowest (0.37) at −0.80 eV."]}, "run_times": {"this_property": ["Our DFT code, r²SCAN single point with density of states (8 atoms, 8×8×8 k-mesh, 15×15×15 k-mesh for the density of states): 10 s on 16 vCPUs (AMD EPYC)."]}}